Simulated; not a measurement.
{"material": "Fm-3m GeTe(111) on P-3m1 Ac₂O₃(0001)", "family": "junctions of semiconductors and insulators", "design": {"substrate": "Ac2O3", "film": "GeTe Fm-3m", "fit": 1}, "method": "One abrupt interface between two stoichiometric slabs in vacuum, at 0 K, with the film strained to the substrate. Indices are on the axes of each space group's standard setting. Each crystal was relaxed beforehand in r²SCAN+rVV10 in VASP. The learned potential PET-MAD ranked its faces and endings, and with D3 chose the arrangement, and but for magnetic metals and some other magnets set the film's thinning and inner displacements and each slab's far face, which DFT holds as they are. r²SCAN+rVV10 in our DFT code (PAW, 480 eV, dipole correction) relaxed up to 6 Å on each side of the interface, and the same atoms of each slab alone, for up to three pairs of endings. The values are those of the pair with the highest work of separation less the cost of its two cuts, which is the potential's less what the bare slabs gain in DFT. Band edges are those of the unstrained bulk crystals in HSE06, plus any spin–orbit shift from r²SCAN in VASP, lined up by the atoms' potentials in each slab's middle, and followed to the interface along any field there.", "check_against_measurements": {"summary": "The valence offsets were compared with published measurements on 103 pairs, whatever face was measured, and the conduction offsets on 40, many of them derived from measured gaps. They were 0.91 and 0.93 eV off (root mean square). Half of the valence offsets were within 0.38 eV, but 19 missed by over 1 eV, and the worst by 3.9 eV. Sorted afterwards, those with a face that is said to be made neutral by a partly filled plane, or with a warning of a field, did no better than predicting no change, and those with a gap of over 6 eV were about 1.2 eV off. The work and the dipole are unchecked. About a fifth of the library was added after this comparison: most of its magnets, ordered alloys and semimetals, every crystal of over 24 atoms, and those with Pr, Nd or a noble gas.", "properties": {"valence offset": {"bar": "missed, with a mean error in a change of 0.92 eV, against a bar of 0.35 and 1.76 for predicting no change", "least_change_taken_as_resolved": "0.95 eV"}, "conduction offset": {"bar": "missed, with a mean error in a change of 0.70 eV, against a bar of 0.35 and 1.42 for predicting no change", "least_change_taken_as_resolved": "0.95 eV"}}}, "known_limit": "Our DFT code often warns that a k-mesh, which is shifted off Γ, lacks the crystal's symmetry. For 107 bulk crystals with that warning, the HSE06 gaps were within 0.1 eV of VASP's. Its effect on the slabs is untested.", "warnings": ["Spin–orbit coupling may close or invert GeTe's gap, which these edges don't allow for, so they may be out by a few tenths of an eV.", "Nothing tests how far the two crystals would react in time, or whether this interface could be grown. Other faces, endings or oxygen contents can give very different values."], "caution": "Some of these results are doubtful; see the notes after them.", "substrate": {"formula": "Ac2O3", "space_group": "P-3m1", "lattice_lengths_A": [4.085, 4.085, 6.266], "face": "(0001)", "cells_in_the_ending": 1, "outer_planes_before_relaxing": "O, Ac at 0.7 Å, O at 2.2 Å", "on_the_relaxed_bare_face": "each element's outermost atom lies at a depth of 0.0 Å for O and 0.6 Å for Ac", "hse06_gap_eV": 4.88, "r2scan_rvv10_gap_without_spin_orbit_coupling_eV": 4.04, "spin_orbit_coupling_included": true, "bare_ionisation_energy_eV": 5.77, "bare_electron_affinity_eV": 0.89}, "film": {"formula": "GeTe", "space_group": "Fm-3m", "lattice_lengths_A": [5.945, 5.945, 5.945], "face": "(111)", "cells_in_the_ending": 2, "outer_planes_before_relaxing": "Ge, Te₂ at 1.7 Å", "on_the_relaxed_bare_face": "each element's outermost atom lies at a depth of 0.0 Å for Ge and 1.4 Å for Te", "note": "The lattice lengths are the unstrained crystal's, and the bare levels the strained film's.", "hse06_gap_eV": 0.28, "r2scan_rvv10_gap_without_spin_orbit_coupling_eV": 0.12, "spin_orbit_coupling_included": true, "bare_ionisation_energy_eV": 4.38, "bare_electron_affinity_eV": 4.1}, "fit": "2 cells of GeTe(111) on 2 of Ac₂O₃(0001), with [10-1] along [11-20], in 28.9 Å² and 58 atoms; the film is strained by −2.8% and −2.8% in the plane and +2.7% along its normal", "values": {"valence_offset_eV": 1.9, "conduction_offset_eV": -2.7, "work_of_separation_J_per_m2": 0.53, "shortest_distance_across_A": 3.05, "interface_dipole_eV": 0.51, "alignment": "straddling (type I), with the lower conduction edge in GeTe and the higher valence edge in GeTe"}, "standard_errors": {}, "definitions": {"valence_offset_eV": "The film's valence edge less the substrate's.", "conduction_offset_eV": "The film's conduction edge less the substrate's.", "work_of_separation_J_per_m2": "The energy to part the interface into two relaxed slabs, with the film still strained.", "shortest_distance_across_A": "The shortest distance between an atom of the substrate and one of the film.", "interface_dipole_eV": "How far joining raises the film's levels against the substrate's, from where a common vacuum level puts them."}, "search": ["the learned potential PET-MAD, with D3's dispersion, relaxed 32 placings, and has a work of separation of 1.12 J/m² for this one", "Ac₂O₃ ends, before relaxing and in one cell of its face, in O, Ac at 0.7 Å, O at 2.2 Å", "GeTe(111) is made neutral by a partly filled outer plane, and ends, before relaxing and in 2 cells of its face, in Ge, Te₂ at 1.7 Å"], "other_endings": [], "bonding": "shortest distance across 3.05 Å (Ge–O, the film's atom first); contacts within 1.17 times their covalent radii and 0.7 Å of both atoms' shortest: Ge–Ac 10.4 per nm² at 3.47–3.51 Å, Te–Ac 6.9 per nm² at 3.81–3.90 Å", "structure": {"cell_A": [[4.085, 0.0, 0.0], [0.0, 7.075, 0.0], [0.0, 0.0, 56.0]], "symbols": "O Ac O Ac O O Ac O Ac O O Ac O Ac O O Ac O Ac O O Ac O Ac O O Ac O Ac O Ge Te Te Ge Ge Te Te Ge Ge Te Te Ge Ge Te Te Ge Ge Te Te Ge Ge Te Te Ge Ge Te Te Ge", "substrate_atoms": 30, "positions_from_the_learned_potential_A": [[4.08, 2.36, 6.8], [2.03, 1.18, 7.3], [4.08, 0.0, 8.87], [4.08, 2.36, 10.3], [2.04, 1.18, 11.01], [-0.0, 2.36, 12.78], [2.04, 1.18, 13.47], [0.0, 0.0, 15.0], [-0.0, 2.36, 16.53], [2.04, 1.18, 17.23], [0.0, 2.37, 18.92], [2.04, 1.19, 19.72], [0.0, 0.07, 21.03], [0.01, 2.34, 22.68], [2.05, 1.14, 23.02], [2.03, 5.9, 6.8], [4.08, 4.72, 7.3], [2.03, 3.54, 8.87], [2.04, 5.89, 10.3], [0.0, 4.72, 11.01], [2.04, 5.9, 12.78], [-0.0, 4.72, 13.47], [2.04, 3.54, 15.0], [2.04, 5.9, 16.53], [-0.0, 4.72, 17.23], [2.04, 5.88, 18.95], [4.08, 4.71, 19.74], [2.04, 3.46, 21.01], [2.04, 5.9, 22.72], [0.0, 4.74, 22.79], [2.04, 1.21, 49.2], [4.08, 2.46, 47.81], [2.04, 5.96, 47.75], [4.08, 0.0, 46.19], [2.04, 3.5, 45.71], [2.04, 1.24, 44.11], [4.08, 4.77, 44.21], [2.04, 5.92, 42.38], [4.08, 2.38, 42.38], [4.08, 0.03, 40.62], [2.04, 3.56, 40.62], [4.08, 4.74, 38.86], [2.04, 1.21, 38.86], [2.04, 5.92, 37.1], [4.08, 2.38, 37.1], [2.04, 3.56, 35.33], [4.08, 0.03, 35.33], [4.08, 4.74, 33.57], [2.04, 1.21, 33.57], [4.08, 2.38, 31.81], [2.04, 5.92, 31.81], [2.04, 3.55, 29.93], [0.0, 7.05, 29.88], [2.05, 1.25, 28.46], [0.0, 4.78, 28.05], [0.0, 2.23, 26.37], [2.05, 5.93, 26.36], [2.05, 3.55, 25.19]], "relaxed_positions_A": [[4.08, 2.36, 6.8], [2.03, 1.18, 7.3], [4.08, 0.0, 8.87], [4.08, 2.36, 10.3], [2.04, 1.18, 11.01], [0.0, 2.36, 12.78], [2.04, 1.18, 13.47], [0.0, 0.0, 15.0], [0.0, 2.36, 16.53], [2.04, 1.18, 17.23], [-0.0, 2.35, 19.05], [2.04, 1.18, 19.73], [-0.0, -0.02, 21.25], [-0.0, 2.35, 22.75], [2.04, 1.18, 23.31], [2.03, 5.9, 6.8], [4.08, 4.72, 7.3], [2.03, 3.54, 8.87], [2.04, 5.89, 10.3], [0.0, 4.72, 11.01], [2.04, 5.9, 12.78], [0.0, 4.72, 13.47], [2.04, 3.54, 15.0], [2.04, 5.9, 16.53], [0.0, 4.72, 17.23], [2.04, 5.9, 19.04], [4.09, 4.72, 19.74], [2.04, 3.56, 21.24], [2.04, 5.91, 22.81], [-0.0, 4.72, 23.42], [2.04, 1.17, 49.35], [4.09, 2.42, 47.95], [2.05, 5.92, 47.89], [4.09, -0.04, 46.33], [2.04, 3.46, 45.85], [2.04, 1.2, 44.25], [4.09, 4.74, 44.35], [2.04, 5.88, 42.53], [4.09, 2.35, 42.53], [4.09, -0.01, 40.77], [2.04, 3.53, 40.77], [4.09, 4.7, 39.0], [2.04, 1.17, 39.0], [2.04, 5.88, 37.24], [4.09, 2.35, 37.24], [2.04, 3.53, 35.48], [4.09, -0.01, 35.48], [4.09, 4.7, 33.71], [2.04, 1.17, 33.71], [4.09, 2.35, 31.95], [2.04, 5.88, 31.95], [2.04, 3.52, 30.23], [0.0, 7.01, 30.18], [2.04, 1.19, 28.68], [0.0, 4.74, 28.18], [0.0, 2.22, 26.64], [2.04, 5.93, 26.62], [2.04, 3.54, 25.34]], "largest_force_eV_per_A": 0.044}, "notes_on_the_results": {"warnings": ["GeTe's bare levels, and so the dipole, are those of its partly filled plane, and may be far from a real surface's. So may the line-up, where the crystals hardly bond."]}, "run_times": ["structure search with the learned potential PET-MAD and D3 (58 atoms): 134 s on 16 vCPUs (AMD EPYC).", "r²SCAN+rVV10 potentials and edges of a bulk crystal in our DFT code (5 atoms): 3 s on 16 vCPUs (AMD EPYC).", "HSE06 band edges of a bulk crystal in our DFT code (5 atoms): 62 s on 16 vCPUs (AMD EPYC).", "r²SCAN+rVV10 potentials and edges of a bulk crystal in our DFT code (2 atoms): 3 s on 16 vCPUs (AMD EPYC).", "HSE06 band edges of a bulk crystal in our DFT code (2 atoms): 5 s on 16 vCPUs (AMD EPYC).", "r²SCAN+rVV10 relaxation of a slab in our DFT code, 2 runs (30 to 58 atoms): 131 to 1,632 s each on 16 vCPUs (AMD EPYC).", "r²SCAN+rVV10 single point of a slab in our DFT code, 2 runs (30 to 58 atoms): 70 to 573 s each on 16 vCPUs (AMD EPYC).", "r²SCAN+rVV10 relaxation of a slab in our DFT code (28 atoms): 85 s on 16 vCPUs (Intel Xeon).", "r²SCAN+rVV10 single point of a slab in our DFT code (28 atoms): 48 s on 16 vCPUs (Intel Xeon)."]}